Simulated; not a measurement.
{"formula": "Mg2MnNi3", "space_group": "P6_3/mmc", "property": "plasma frequency and Fermi velocity", "method": {"name": "r²SCAN", "program": "The DFT code and BoltzTraP2 26.3.1", "known_error": "In our tests on 28 metals, its plasma frequencies missed the measured ones by 13% in the median and were mostly too high, most of all in the magnets Fe and FeSn, at 1.7 and 2.6 times the measured."}, "notes": ["BoltzTraP2 interpolated the bands from 4698 irreducible k-points. The sums over the Fermi surface are at 300 K, without spin–orbit coupling. The plasma frequency is Drude's, unscreened. All electrons are taken to have one mean free path λ, which isn't calculated. Correlations that make electrons heavier are left out.", "These are the figures of the magnetic order that is given, and can change much with that order.", "The remaining notes are on the crystal's structure and ground state.", "r²SCAN can give a metal moments that are too large, or that the real one lacks, and can choose the wrong order."], "values": {"plasma_frequency_eV": 3.88, "rms_fermi_velocity_1e5_m_per_s": 4.25, "resistivity_times_mean_free_path_1e-16_ohm_m2": 15.2, "lowest_plasma_frequency_eV": 3.71, "highest_plasma_frequency_eV": 3.96, "resistivity_times_mean_free_path_along_best_axis_1e-16_ohm_m2": 15.1, "resistivity_times_mean_free_path_along_worst_axis_1e-16_ohm_m2": 15.3, "spin_polarisation_of_current_percent": 12}, "structure": {"cell": {"a": 4.911, "c": 7.757}, "sites": [["Mg", "4f", "1/3", "2/3", 0.0673], ["Mn", "2a", 0, 0, 0], ["Ni", "6h", 0.8268, 0.6536, 0.25]], "relaxed_in": "r²SCAN", "starting_structure": "a guess, made by putting other elements into another crystal's structure, and relaxing or resizing it with learned potentials"}, "ground_state": {"method": "r²SCAN", "program": "dft", "energy_above_hull_meV_per_atom": 0, "magnetic_order": "ferromagnetic"}, "notes_on_the_results": {"notes": ["The plasma frequency is 3.96 eV in the ab plane and 3.71 along c, with a root mean square of 3.88.", "The resistivity times λ is 15.3 × 10⁻¹⁶ Ω m² in the ab plane and 15.1 along c, with a harmonic mean of 15.2.", "The mean plasma frequency is 2.90 eV for the majority spin and 2.57 eV for the minority spin, which add in squares. In these sums the two spins have 0.17 and 0.26 states per eV and atom, with root-mean-square velocities of 5.04 and 3.64 × 10⁵ m/s. With one relaxation time, the current's spin polarisation is 12%, in favour of the majority spin."]}, "run_times": {"this_property": ["r²SCAN single point with band energies, 25 runs (12 atoms, 700 k-points, spin-polarised): from 12 s (bands at 56 k-points) to 49 s (bands at 320 k-points) on 16 vCPUs, summing to 13 min.", "BoltzTraP2, band interpolation and Boltzmann transport, 5 runs (12 atoms, 17 bands): from 10 s (56 irreducible k-points) to 36 s (1,729 irreducible k-points) on 4 vCPUs (Intel Xeon), summing to 81 s.", "BoltzTraP2, band interpolation and Boltzmann transport (12 atoms, 17 bands, 4,698 irreducible k-points): 3.8 min on 32 vCPUs (AMD EPYC).", "Together these used 5.6 vCPU-hours."]}}